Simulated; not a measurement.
{"film": "amorphous In–Ta oxide (In:Ta = 5:1)", "defect": "an oxygen vacancy", "series": "Oxygen vacancies in amorphous In–Ta oxide (In:Ta = 5:1), from site to site", "method": "Plane-wave PAW DFT in our DFT code, at the one k-point (¼, ¼, ¼) and at the film's own fixed lattice. r²SCAN found the structures, with the middle of a smooth cutoff at 330 eV in the searches and then at 540 eV. HSE06, DD-PBE0 and HISS are single points at those structures, at 510 eV. DD-PBE0 has 1/ε∞ = 0.243 of exact exchange, by the film's calculated ε∞, and HISS is a double range-separated hybrid. An even number of electrons was relaxed without spin, and then tested for a lower magnetic state in r²SCAN, but in the hybrids' single points only at saddles with a narrow gap, and where Ta has about a fifth or more of r²SCAN's highest filled level. \"HSE06, relaxed\" is no single point, but has each structure converged again in HSE06. At each charge DFT relaxed starting structures about the site, and for a full shell that stayed there a learned potential proposed more. The lowest form at the site was taken, which needn't be the lowest in the cell. Where hops were searched, it then settled, step by step, into any lower minimum that it reaches with its electrons kept, either over less than 0.2 eV or, if that minimum is no hop away, by a way no higher than its lowest hop. Values are for the settled form unless they say otherwise. No search was made for single electrons on one or two Ta ions, which r²SCAN may not hold. A vacancy lies at that O site of the perfect film which is left over when all O are matched to those by the least movement, so it can move while trapped electrons stay on some of the same metals. An ionised one often settles at another site, and its main level then includes that move. Annealing, which wasn't done, would let an ionised one find lower sites and the glass close up further about it, and so raise its levels. Where no other start held two electrons, some moved metals or an O by 1 to 3 Å to make room for them, and how fast such a form arises is unknown. A hop moves an O or H by over 1.5 Å to another site, or changes what an H is bonded to. It keeps any trapped electrons at every minimum and saddle on its way, and in r²SCAN has a barrier back of at least 0.15 eV. Its barrier is r²SCAN's highest saddle over the start, with no zero-point energy or correction for images. Where it has several, those within 0.1 eV of that one were tested too, and some lower ones, as where its prefactor is large. Its rate adds the waiting time over any of them that lengthens the wait by a quarter or more in some method. An untested one may still be the slowest. A rate is along that one way, and counts no time in any minimum but the start. A hop's end may fall further. A single hop may be undone, so these aren't the activation energies of diffusion. Climbing-image nudged elastic bands (NEBs) ran towards the likeliest neighbouring minima. A saddle was sought at each hump, and any that converged was relaxed down both sides, until saddles, or NEBs with no hump, joined the two ends, or a few rounds had run. The lowest hops found are given, with each sort of end in turn. Rates are from harmonic transition-state theory with quantum modes and no thermal expansion, times Skodje and Truhlar's tunnelling factor for a parabolic barrier. A prefactor is one saddle's rate divided by exp(−barrier/kT), so it includes the zero-point energy, which the barrier leaves out. Every method's rate has r²SCAN's prefactor, in which any other mode within 15 cm⁻¹ of zero counts as 15. The modes are the whole cell's, at the lower cutoff. Structures and charges are r²SCAN's. A metal counts as bonded to O and to H within 2.65 and 2.45 Å for In and 2.6 and 2.3 Å for Ta. A bond to O is broken or made if it passes that by 0.15 Å on both sides. Coordinates are in Å from the O, the vacant site, the H or the middle of two H.", "film's_making": "The film is modelled by 6 cubic and periodic cells of 160 atoms, with no surface and no hydrogen of their own. They're fully oxidised (In at +3, Ta at +5), so no cation dopes them, and they have no carriers. A learned potential cooled each from a melt, at 30 K/ps from 1,900 to 700 K, at no pressure. Its cations began mixed at random, and cells so small can't show whether they would separate. r²SCAN relaxed the cells to zero pressure, though a cube keeps a shear stress, mostly of 1 to 2 GPa, and aged them: it put a vacancy (neutral, and +2) or a proton at each O, or a hydride beside each metal atom, relaxed, undid that and relaxed again, and kept forms that were over 0.04 eV lower with no O–O or metal–metal bond. A wider search can still find lower ones. A sputtered or ALD film isn't made so, and its structure may differ.", "known_errors": "A random sample of defects was repeated, across some tens of amorphous oxides of In or Sn with various other cations. At the same structures, 55 r²SCAN barriers differed in VASP by 0.04 eV (root mean square; 5% of their mean). Against the RPA at the same structures, 227 barriers differed by 14% of their mean in r²SCAN, 8% in HSE06, 7% in DD-PBE0 and 18% in HISS (root mean squares). On average r²SCAN's were 7% lower, and HISS's 7% higher. The following tests are of the same methods in amorphous In–Ga–Zn oxides, and not in this film. At 34 sites r²SCAN's search was repeated with twice the effort and another seed. Of their 50 lowest barriers, 37 stayed within 0.05 eV. The rest moved by a median of 24%, and three several-fold, mostly as the defect began in another form. At the full cutoff and with opposite finite differences, 12 hops' r²SCAN prefactors moved by 0.08 of a decade (root mean square; 20%), but the harmonic approximation itself wasn't tested. Converged again in cells eight times as large, in r²SCAN at the lower cutoff, 61 barriers moved by 0.10 eV (root mean square; 12% of their mean), and most where the defect rearranges the film widely. Nine more had saddles whose filled level lay over r²SCAN's conduction edge or within 0.3 eV of it, and at least four of those ionised. Even with their electrons kept at the defect, the nine fell by 25% on average (17% in HSE06 at those structures), and two by over 75%. ", "lab_check": "Nothing that this method gives for defects in this film has been checked against measurements. Against six measured amorphous oxides with Sn or Mg, HSE06's gaps were on average 31% too narrow, and HISS's and DD-PBE0's 12 and 15% off (root mean squares). What follows is of the same method in oxides of In, Ga and Zn alone. We found no measured barrier or rate that is known to be this defect's, so these values are unchecked. Models of films' anneals and transistors' drift that were built on like calculations have missed their tests against measurements.", "cell": {"atoms": "In50 Ta10 O100", "side_Å": 12.72, "film's_density_g/cm³": 7.25}, "site": "cell 6, site 93 (In2Ta), an O that was chosen at random, apart from its cell's others", "charges": [{"charge": "+2", "start": {"vacant_O_site_in_the_perfect_film,_which_isn't_the_chosen_one": {"its_metals_(and_how_many_O_each_has)": "In at 2.13 Å (5 O), In at 2.15 Å (7 O), In at 2.34 Å (6 O), In at 2.38 Å (6 O)", "Bader_charge_e": -1.27, "electron's_potential_energy_over_the_mean_at_O_eV": 0.19}}, "search": "11 relaxations at neighbouring places, 13 NEBs and 18 saddles", "hops": [{"hop": "the vacancy moves", "saddles_on_the_way": 1, "at_the_highest": "a rearrangement on the way", "film's_change": {"furthest_move": "O by 2.43 Å", "move_over_0.5_Å": "3 O", "bonds_broken": "4 In–O and 1 Ta–O", "bonds_made": "5 In–O"}, "saddle": {"its_unstable_mode_moves_most": "O", "moving_O's_metals": "In at 2.14 Å (6 O), In at 2.17 Å (5 O), In at 2.49 Å (5 O)", "atoms_within_3.5_Å_of_the_moving_O_xyz": "O 0.00 0.00 0.00; In -2.06 0.13 -0.57; In -0.06 -1.22 1.80; In 1.29 -0.03 -2.12; In -0.30 2.07 1.75; O -2.22 0.81 1.43; O 2.41 1.36 -1.06; In 2.90 0.34 0.80; O -0.28 -2.96 0.59; O 0.80 -2.08 -2.15; O 2.04 -1.06 2.15; O -1.96 1.88 -1.83; O 0.07 0.39 3.34; O 0.05 3.36 0.06; O 3.17 -1.27 -0.65", "imaginary_wavenumber_cm⁻¹": 65}, "end": {"metals_about_the_emptied_site": "In3Ta"}, "end_over_the_start_eV": {"r²SCAN": 0.46, "HSE06": 0.62, "DD-PBE0": 0.61, "HISS": 0.87, "HSE06, relaxed": 0.61}, "barrier_eV": {"r²SCAN": 0.74, "HSE06": 0.94, "DD-PBE0": 0.93, "HISS": 1.22, "HSE06, relaxed": 0.92}, "barrier's_range_across_methods": {"eV": 0.48, "percent_of_their_mean": 51}, "zero-point_change_eV": -0.06, "rates": {"100 °C": {"prefactor_THz": 57.0, "log10_of_the_rate_per_second": {"r²SCAN": 3.8, "HSE06": 1.1, "DD-PBE0": 1.2, "HISS": -2.8, "HSE06, relaxed": 1.4}, "range_in_decades": 6.5}, "250 °C": {"prefactor_THz": 49.0, "log10_of_the_rate_per_second": {"r²SCAN": 6.6, "HSE06": 4.7, "DD-PBE0": 4.8, "HISS": 1.9, "HSE06, relaxed": 4.8}, "range_in_decades": 4.7}, "400 °C": {"prefactor_THz": 46.0, "log10_of_the_rate_per_second": {"r²SCAN": 8.1, "HSE06": 6.7, "DD-PBE0": 6.7, "HISS": 4.5, "HSE06, relaxed": 6.8}, "range_in_decades": 3.6}}}, {"hop": "the vacancy moves", "saddles_on_the_way": 1, "film's_change": {"furthest_move": "O by 2.01 Å", "move_over_0.5_Å": "4 O and 1 In", "bonds_broken": "2 In–O", "bonds_made": "3 In–O"}, "saddle": {"its_unstable_mode_moves_most": "O", "moving_O's_metals": "In at 2.04 Å (5 O), In at 2.04 Å (5 O), In at 2.38 Å (6 O)", "atoms_within_3.5_Å_of_the_moving_O_xyz": "O 0.00 0.00 0.00; In -1.59 -1.22 0.38; In 1.69 0.50 -1.03; In -1.29 2.01 -0.05; O 0.93 2.32 0.18; O -1.33 -0.12 2.22; In 0.65 -0.06 2.62; O -2.83 0.38 -0.41; O 2.03 -1.48 2.05; O 2.12 -1.25 -2.19; O 0.98 1.32 -2.87; O -1.49 -2.84 -1.04", "imaginary_wavenumber_cm⁻¹": 97}, "end": {"metals_about_the_emptied_site": "In4"}, "end_over_the_start_eV": {"r²SCAN": 0.61, "HSE06": 0.53, "DD-PBE0": 0.54, "HISS": 0.49, "HSE06, relaxed": 0.53}, "barrier_eV": {"r²SCAN": 0.92, "HSE06": 0.78, "DD-PBE0": 0.79, "HISS": 0.67, "HSE06, relaxed": 0.79}, "barrier's_range_across_methods": {"eV": 0.25, "percent_of_their_mean": 32}, "zero-point_change_eV": 0.05, "rates": {"100 °C": {"prefactor_THz": 0.15, "log10_of_the_rate_per_second": {"r²SCAN": -1.3, "HSE06": 0.7, "DD-PBE0": 0.5, "HISS": 2.1, "HSE06, relaxed": 0.4}, "range_in_decades": 3.4}, "250 °C": {"prefactor_THz": 0.19, "log10_of_the_rate_per_second": {"r²SCAN": 2.4, "HSE06": 3.8, "DD-PBE0": 3.7, "HISS": 4.8, "HSE06, relaxed": 3.6}, "range_in_decades": 2.4}, "400 °C": {"prefactor_THz": 0.21, "log10_of_the_rate_per_second": {"r²SCAN": 4.4, "HSE06": 5.5, "DD-PBE0": 5.4, "HISS": 6.3, "HSE06, relaxed": 5.4}, "range_in_decades": 1.9}}}, {"hop": "the vacancy moves", "saddles_on_the_way": 1, "film's_change": {"furthest_move": "O by 2.23 Å", "move_over_0.5_Å": "4 O", "bonds_broken": "2 In–O and 1 Ta–O", "bonds_made": "3 In–O and 1 Ta–O"}, "saddle": {"its_unstable_mode_moves_most": "O", "moving_O's_metals": "In at 2.02 Å (5 O), In at 2.03 Å (5 O), In at 2.42 Å (6 O)", "atoms_within_3.5_Å_of_the_moving_O_xyz": "O 0.00 0.00 0.00; In -1.62 1.19 -0.13; In 1.63 -0.69 -1.01; In -1.23 -2.05 0.32; O 0.90 -2.37 0.51; O -1.18 -1.08 2.21; In 0.85 -1.27 2.49; O -2.82 -0.68 -0.43; O 0.98 0.31 -2.88; O -1.55 2.17 1.83; O -1.23 2.49 -1.76; O 2.25 2.35 -1.14", "imaginary_wavenumber_cm⁻¹": 74}, "end": {"metals_about_the_emptied_site": "In2Ta"}, "end_over_the_start_eV": {"r²SCAN": 1.21, "HSE06": 1.3, "DD-PBE0": 1.3, "HISS": 1.52, "HSE06, relaxed": 1.31}, "barrier_eV": {"r²SCAN": 1.4, "HSE06": 1.42, "DD-PBE0": 1.43, "HISS": 1.56, "HSE06, relaxed": 1.44}, "barrier's_range_across_methods": {"eV": 0.15, "percent_of_their_mean": 11}, "zero-point_change_eV": 0.01, "rates": {"100 °C": {"prefactor_THz": 0.6, "log10_of_the_rate_per_second": {"r²SCAN": -7.2, "HSE06": -7.4, "DD-PBE0": -7.5, "HISS": -9.2, "HSE06, relaxed": -7.7}, "range_in_decades": 2.1}, "250 °C": {"prefactor_THz": 0.64, "log10_of_the_rate_per_second": {"r²SCAN": -1.7, "HSE06": -1.9, "DD-PBE0": -1.9, "HISS": -3.2, "HSE06, relaxed": -2.1}, "range_in_decades": 1.5}, "400 °C": {"prefactor_THz": 0.67, "log10_of_the_rate_per_second": {"r²SCAN": 1.3, "HSE06": 1.2, "DD-PBE0": 1.1, "HISS": 0.2, "HSE06, relaxed": 1.0}, "range_in_decades": 1.2}}, "notes": ["In HISS there is little or no barrier back, so the end wouldn't last."]}]}, {"charge": "0", "start": {"vacant_O_site_in_the_perfect_film": {"its_metals_(and_how_many_O_each_has)": "Ta at 2.01 Å (6 O), In at 2.13 Å (6 O), In at 2.15 Å (5 O)", "Bader_charge_e": -1.26, "electron's_potential_energy_over_the_mean_at_O_eV": -0.12}, "trapped_electrons": {"of_the_highest_filled_level": "In with 4 O has 19% (and gains 0.60 e), In with 4 O has 15% (and gains 0.43 e)", "closest_of_those_metals": "In–In at 2.96 Å, against 3.57 in the perfect film"}}, "search": "16 relaxations at neighbouring places, 14 NEBs and 15 saddles", "ionising": "It can give electrons to the conduction band. In r²SCAN the lowest such way found has its top 0.11 eV over the start. That is only an upper bound, and has no rate, since the band lies well over its true edge at this k-point.", "hops": "None with a converged saddle and its electrons trapped all the way was found within about 3.5 eV, which doesn't show that there is none.", "notes": ["The search went on past any minimum in which its electrons stayed on the same two metals, or in the same lone pair of a Sn, Sb or Ge, and counted that as its own site."]}], "note_on_the_runs": "A run of rough relaxations has up to four, with the time of all and the steps of the longest.", "run_times": ["rough r²SCAN relaxations of a search, in our DFT code, 7 runs (159 atoms): 442 to 1,078 s each on 4 vCPUs (AMD EPYC, Intel Xeon).", "rough r²SCAN bands, with their saddles and descents, in our DFT code, 27 runs (159 atoms): 261 to 3,750 s each on 4 vCPUs (AMD EPYC, AMD EPYC 9755, Intel Xeon).", "r²SCAN saddle search and single point, in our DFT code, 4 runs (159 atoms): 306 to 812 s each on 8 vCPUs (AMD EPYC, AMD EPYC 9755, Intel Xeon).", "single points in HSE06, DD-PBE0, HISS, with the search for lower states, in our DFT code, 6 runs (159 atoms): 43 to 68 s each on one H100.", "HSE06 saddle search and single point, in our DFT code, 3 runs (159 atoms): 31 to 37 s each on one H100.", "r²SCAN relaxation and single point, in our DFT code, 3 runs (159 atoms): 508 to 661 s each on 8 vCPUs (AMD EPYC 9755, Intel Xeon).", "HSE06 relaxation and single point, in our DFT code, 3 runs (159 atoms): 24 to 28 s each on one H100.", "the whole cell's rough r²SCAN force constants, by finite differences, in our DFT code, 4 runs (159 atoms): 187 to 202 s each on one H100."]}